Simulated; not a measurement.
{"material": "Fm-3m YH₂(111) on P6₃/mmc InGaO₃(0001)", "family": "metals on semiconductors and insulators", "design": {"substrate": "InGaO3", "film": "YH2", "fit": 1}, "method": "One abrupt interface between two stoichiometric slabs in vacuum, at 0 K, with the film strained to the substrate. Indices are on the axes of each space group's standard setting. Each crystal was relaxed beforehand in r²SCAN+rVV10 in VASP. The learned potential PET-MAD ranked its faces and endings, and with D3 chose the arrangement, and but for magnetic metals and some other magnets set the film's thinning and inner displacements and each slab's far face, which DFT holds as they are. r²SCAN+rVV10 in our DFT code (PAW, 480 eV, dipole correction) relaxed up to 6 Å on each side of the interface, and the same atoms of each slab alone, for up to three pairs of endings. The values are those of the pair with the highest work of separation less the cost of its two cuts, which is the potential's less what the bare slabs gain in DFT. Band edges are those of the unstrained bulk crystals in HSE06, plus any spin–orbit shift from r²SCAN in VASP, lined up by the atoms' potentials in each slab's middle, and followed to the interface along any field there.", "check_against_measurements": {"summary": "The barriers were compared with published measurements on 249 pairs, whatever face was measured and with a pair's two barriers related by its measured gap, and were 0.45 eV off for electrons and 0.53 for holes (root mean square), with the largest misses on wide gaps. Their differences between two substrates under one metal beat predicting none, though for electrons only narrowly without the gaps of over 5 eV, but those between two metals on one substrate didn't: they were 0.44 eV off against 0.38, though 70% of those measured at 0.2 eV or more had the right sign. The works were compared with those of 62 pairs, mostly from liquid drops on ceramics or glass and then raised by 28% (the median by which the solid metals' calculated surface energies exceed their liquids' measured surface tensions), and were 0.76 J/m² too high on average, most of all on nitrides, SiC and diamond, and their differences were worse than predicting none (1.04 against 0.54 J/m²). The dipole is unchecked. Where two metals' barriers were calculated to differ by 0.65 eV or more, the measured difference was typically a third of that, so a ranking of metals is the calculation's, and may not hold in real contacts. The 25 electron barriers that were calculated at 0.6 eV or less, with 1.5 eV or more for holes, were 0.5 eV too low on average. About a fifth of the library was added after this comparison: most of its magnets, ordered alloys and semimetals, every crystal of over 24 atoms, and those with Pr, Nd or a noble gas. Eleven electron barriers with those metals, seven of them Cr's, were then 0.77 eV off, or 0.43 without Cr on BN, which was 2.2 eV too low. Three more were stopped unfinished.", "properties": {"electron barrier": {"bar": "missed, with an error in a change of substrate of 0.63 eV, against a bar of 0.40 and 1.31 for predicting no change", "least_change_taken_as_resolved": "0.65 eV"}, "hole barrier": {"bar": "missed, with an error in a change of substrate of 0.80 eV, against a bar of 0.40 and 1.71 for predicting no change", "least_change_taken_as_resolved": "0.8 eV"}}, "failed": {"a barrier's change between two metals on one substrate": "an error of 0.44 eV, against a bar of 0.40 and 0.38 for predicting no change", "work of separation": "an error in a change of 1.04 J/m², against a bar of 0.45 and 0.54 for predicting no change"}}, "known_limit": "Against measurements of liquid metals on crystals with a gap, this method's works of separation did worse than predicting no change. They are those of ideal, clean faces, and can be many times the measured ones, above all on diamond, SiC and nitrides.", "warnings": ["Nothing tests how far the two crystals would react in time, or whether this interface could be grown. Other faces, endings or oxygen contents can give very different values."], "caution": "Some of these results are doubtful; see the notes after them.", "substrate": {"formula": "InGaO3", "space_group": "P6_3/mmc", "lattice_lengths_A": [3.322, 3.322, 12.027], "face": "(0001)", "cells_in_the_ending": 2, "outer_planes_before_relaxing": "GaO, O₂ at 2.0 Å", "on_the_relaxed_bare_face": "each element's outermost atom lies at a depth of 0.0 Å for O, 0.7 Å for Ga and 3.5 Å for In", "hse06_gap_eV": 3.3, "r2scan_rvv10_gap_without_spin_orbit_coupling_eV": 2.19, "spin_orbit_coupling_included": true, "bare_ionisation_energy_eV": 8.01, "bare_electron_affinity_eV": 4.71}, "film": {"formula": "YH2", "space_group": "Fm-3m", "lattice_lengths_A": [5.192, 5.192, 5.192], "face": "(111)", "cells_in_the_ending": 1, "outer_planes_before_relaxing": "H, Y at 0.7 Å, H at 1.5 Å, H at 3.0 Å", "on_the_relaxed_bare_face": "each element's outermost atom lies at a depth of 0.0 Å for H and 0.9 Å for Y", "note": "The lattice lengths are the unstrained crystal's, and the bare levels the strained film's.", "bare_work_function_eV": 2.81}, "fit": "3 cells of YH₂(111) on 4 of InGaO₃(0001), with [11-2] along [11-20], in 38.2 Å² and 96 atoms; the film is strained by +4.5% and +4.5% in the plane and −1.2% along its normal", "values": {"electron_barrier_eV": -0.45, "hole_barrier_eV": 3.74, "work_of_separation_J_per_m2": 2.11, "shortest_distance_across_A": 2.14, "interface_dipole_eV": -1.46}, "standard_errors": {"electron_barrier_eV": 0.45, "hole_barrier_eV": 0.45, "interface_dipole_eV": 0.45}, "definitions": {"electron_barrier_eV": "The substrate's conduction edge less the Fermi level.", "hole_barrier_eV": "The Fermi level less the substrate's valence edge.", "work_of_separation_J_per_m2": "The energy to part the interface into two relaxed slabs, with the film still strained.", "shortest_distance_across_A": "The shortest distance between an atom of the substrate and one of the film.", "interface_dipole_eV": "How far joining raises the film's levels against the substrate's, from where a common vacuum level puts them.", "standard_errors": "Rough allowances for tied endings, a field in a slab, charge in r²SCAN's bands or a semimetal's gap on the k-mesh. They aren't statistical, and leave out the method's own error."}, "search": ["the learned potential PET-MAD, with D3's dispersion, relaxed 32 placings, and has a work of separation of 2.38 J/m² for this one", "InGaO₃(0001) is made neutral by a partly filled outer plane, and ends, before relaxing and in 2 cells of its face, in GaO, O₂ at 2.0 Å", "YH₂ ends, before relaxing and in one cell of its face, in H, Y at 0.7 Å, H at 1.5 Å, H at 3.0 Å"], "other_endings": [], "bonding": "shortest distance across 2.14 Å (Y–O, the film's atom first); contacts within 1.17 times their covalent radii and 0.7 Å of both atoms' shortest: Y–O 10.5 per nm² at 2.14–2.61 Å, Y–Ga 2.6 per nm² at 3.04 Å", "structure": {"cell_A": [[-6.643, 0.0, 0.0], [3.322, -5.753, 0.0], [0.0, 0.0, 44.8]], "symbols": "Ga O O O In In O O Ga O Ga O O O In In O O Ga O Ga O O O In In O O O Ga Ga O O O In In O O Ga O Ga O O O In In O O Ga O Ga O O O In In O O O Ga H Y H H Y H H Y H H Y H H Y H H Y H H Y H H Y H H Y H H Y H H Y H H Y H", "substrate_atoms": 60, "positions_from_the_learned_potential_A": [[-1.29, -4.58, 7.74], [-2.06, -3.11, 7.04], [-0.04, -1.94, 9.6], [-1.62, -4.77, 9.52], [1.62, -2.9, 10.56], [-1.63, -2.86, 10.71], [-1.67, -0.96, 11.72], [-3.31, -3.83, 11.64], [-1.66, -0.96, 13.64], [1.66, -2.88, 13.64], [-3.32, -3.84, 13.64], [-1.66, -2.88, 13.64], [-1.66, -0.96, 15.59], [-3.32, -3.84, 15.59], [1.66, -2.88, 16.65], [-1.66, -2.88, 16.65], [-0.0, -1.92, 17.7], [-1.66, -4.79, 17.7], [-0.0, -1.92, 19.65], [1.66, -2.88, 19.65], [-1.66, -4.79, 19.65], [-1.66, -2.88, 19.65], [-0.05, -1.93, 21.63], [-1.68, -4.72, 21.73], [-4.98, -2.86, 22.41], [-1.65, -2.86, 22.85], [-1.67, -0.94, 23.75], [-3.56, -3.86, 23.86], [1.08, -2.48, 25.91], [1.62, -4.06, 25.05], [-2.95, -1.71, 7.74], [-3.72, -0.23, 7.04], [1.62, -4.82, 9.6], [-3.28, -1.89, 9.52], [-0.04, -0.02, 10.56], [0.03, -5.73, 10.71], [-0.01, -3.84, 11.72], [-4.97, -0.95, 11.64], [-0.0, -3.84, 13.64], [0.0, 0.0, 13.64], [-4.98, -0.96, 13.64], [-3.32, 0.0, 13.64], [-0.0, -3.84, 15.59], [-4.98, -0.96, 15.59], [0.0, 0.0, 16.65], [-3.32, 0.0, 16.65], [1.66, -4.79, 17.7], [-3.32, -1.92, 17.7], [1.66, -4.79, 19.65], [0.0, 0.0, 19.65], [-3.32, -1.92, 19.65], [-3.32, 0.0, 19.65], [1.68, -4.82, 21.57], [-3.27, -1.95, 21.62], [-0.04, -0.01, 22.66], [-3.29, -0.03, 22.6], [0.2, -3.97, 23.79], [-4.97, -0.96, 23.68], [2.04, -4.93, 26.62], [-4.95, -0.75, 25.54], [-1.22, -2.81, 37.76], [-2.34, -4.74, 36.87], [-0.13, -4.73, 36.27], [-2.34, -4.74, 34.68], [-0.13, -4.75, 33.96], [-1.24, -2.83, 33.25], [-0.14, -4.75, 31.68], [-1.26, -2.83, 31.0], [-2.34, -4.78, 30.19], [-1.32, -2.86, 28.74], [-2.51, -4.78, 27.87], [-0.26, -4.72, 27.81], [2.1, -4.73, 37.76], [-2.34, -0.9, 36.87], [-0.13, -0.9, 36.27], [-2.34, -0.9, 34.68], [-0.13, -0.91, 33.96], [2.08, -4.74, 33.25], [-0.13, -0.92, 31.68], [2.09, -4.75, 31.06], [-2.33, -0.9, 30.19], [2.08, -4.72, 28.94], [-2.31, -0.77, 27.85], [-0.12, -1.0, 28.01], [-4.55, -0.89, 37.76], [0.98, -2.82, 36.87], [-3.45, -2.82, 36.27], [0.98, -2.82, 34.68], [-3.45, -2.83, 33.96], [-4.56, -0.91, 33.25], [-3.44, -2.82, 31.68], [-4.55, -0.91, 31.0], [0.95, -2.81, 30.28], [-4.51, -0.95, 28.75], [1.03, -2.96, 27.97], [-3.34, -2.73, 27.49]], "relaxed_positions_A": [[-1.29, -4.58, 7.74], [-2.06, -3.11, 7.04], [-0.04, -1.94, 9.6], [-1.62, -4.77, 9.52], [1.62, -2.9, 10.56], [-1.63, -2.86, 10.71], [-1.67, -0.96, 11.72], [-3.31, -3.83, 11.64], [-1.66, -0.96, 13.64], [1.66, -2.88, 13.64], [-3.32, -3.84, 13.64], [-1.66, -2.88, 13.64], [-1.66, -0.96, 15.59], [-3.32, -3.84, 15.59], [1.66, -2.88, 16.65], [-1.66, -2.88, 16.65], [0.0, -1.92, 17.7], [-1.66, -4.79, 17.7], [0.0, -1.92, 19.65], [1.66, -2.88, 19.65], [-1.66, -4.79, 19.65], [-1.66, -2.88, 19.65], [-0.05, -1.94, 21.62], [-1.68, -4.73, 21.71], [-4.99, -2.87, 22.43], [-1.66, -2.88, 22.88], [-1.66, -0.94, 23.76], [-3.57, -3.87, 23.86], [1.03, -2.5, 25.93], [1.63, -4.06, 25.08], [-2.95, -1.71, 7.74], [-3.72, -0.23, 7.04], [1.62, -4.82, 9.6], [-3.28, -1.89, 9.52], [-0.04, -0.02, 10.56], [0.03, -5.73, 10.71], [-0.01, -3.84, 11.72], [-4.97, -0.95, 11.64], [0.0, -3.84, 13.64], [0.0, 0.0, 13.64], [-4.98, -0.96, 13.64], [-3.32, 0.0, 13.64], [0.0, -3.84, 15.59], [-4.98, -0.96, 15.59], [0.0, 0.0, 16.65], [-3.32, 0.0, 16.65], [1.66, -4.79, 17.7], [-3.32, -1.92, 17.7], [1.66, -4.79, 19.65], [0.0, 0.0, 19.65], [-3.32, -1.92, 19.65], [-3.32, 0.0, 19.65], [1.67, -4.82, 21.56], [-3.28, -1.95, 21.62], [-0.04, -0.01, 22.66], [-3.29, -0.04, 22.63], [0.21, -3.97, 23.8], [-4.98, -0.97, 23.69], [2.08, -4.93, 26.64], [-5.08, -0.75, 25.54], [-1.22, -2.8, 37.75], [-2.33, -4.73, 36.86], [-0.12, -4.73, 36.26], [-2.33, -4.73, 34.68], [-0.12, -4.74, 33.95], [-1.23, -2.82, 33.24], [-0.13, -4.73, 31.67], [-1.26, -2.83, 31.0], [-2.35, -4.78, 30.21], [-1.27, -2.87, 28.72], [-2.5, -4.73, 27.91], [-0.27, -4.7, 27.73], [2.11, -4.72, 37.75], [-2.33, -0.89, 36.86], [-0.12, -0.89, 36.26], [-2.33, -0.9, 34.68], [-0.12, -0.9, 33.95], [2.09, -4.73, 33.24], [-0.12, -0.91, 31.67], [2.1, -4.72, 31.06], [-2.31, -0.88, 30.2], [2.1, -4.68, 28.96], [-2.29, -0.73, 27.9], [-0.09, -0.97, 28.18], [-4.54, -0.88, 37.75], [0.99, -2.81, 36.86], [-3.44, -2.81, 36.26], [0.99, -2.81, 34.68], [-3.44, -2.82, 33.95], [-4.55, -0.9, 33.24], [-3.44, -2.81, 31.68], [-4.51, -0.91, 31.0], [0.97, -2.8, 30.31], [-4.47, -0.92, 28.73], [1.07, -2.95, 28.01], [-3.26, -2.68, 27.4]], "largest_force_eV_per_A": 0.079}, "notes_on_the_results": {"warnings": ["InGaO₃'s bare levels, and so the dipole, are those of its partly filled plane, and may be far from a real surface's. So may the line-up, where the crystals hardly bond.", "The Fermi level has reached r²SCAN's own conduction band, whose carriers hold it back, so the barriers are less sure. The edges are read just behind the relaxed atoms.", "A negative barrier's size isn't reliable, since the edges were corrected after the charge had settled, and the k-mesh misses the band's extremum. It means that there is little or no barrier, and that the other is about the gap.", "The joined cell has rearranged, moving an atom of Ga in InGaO₃ by 1.8 Å, and another search could end elsewhere.", "The crystals have begun to react or mix, and the values include that. These atoms have lost at least half of their shortest bonds to their own crystal, and are bonded to the other: 1 O of InGaO₃ (from Ga to Y)."]}, "run_times": ["structure search with the learned potential PET-MAD and D3 (96 atoms): 228 s on 16 vCPUs (Intel Xeon).", "r²SCAN+rVV10 potentials and edges of a bulk crystal in our DFT code (10 atoms): 6 s on 16 vCPUs (AMD EPYC).", "HSE06 band edges of a bulk crystal in our DFT code (10 atoms): 8 s on 16 vCPUs (AMD EPYC).", "r²SCAN+rVV10 relaxation of a slab in our DFT code, 3 runs (36 to 96 atoms): 47 to 145 s each on 16 vCPUs (AMD EPYC, Intel Xeon).", "r²SCAN+rVV10 single point of a slab in our DFT code, 3 runs (36 to 96 atoms): 20 to 315 s each on 16 vCPUs (AMD EPYC, Intel Xeon)."]}